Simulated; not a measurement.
{"material": "I4/mmm Sr₄P₂O(001) on P3₁21 GeO₂(10-11)", "family": "junctions of semiconductors and insulators", "design": {"substrate": "GeO2 P3_121", "film": "Sr4P2O", "fit": 1}, "method": "One abrupt interface between two stoichiometric slabs in vacuum, at 0 K, with the film strained to the substrate. Indices are on the axes of each space group's standard setting. Each crystal was relaxed beforehand in r²SCAN+rVV10 in VASP. The learned potential PET-MAD ranked its faces and endings, and with D3 chose the arrangement, and but for magnetic metals and some other magnets set the film's thinning and inner displacements and each slab's far face, which DFT holds as they are. r²SCAN+rVV10 in our DFT code (PAW, 480 eV, dipole correction) relaxed up to 6 Å on each side of the interface, and the same atoms of each slab alone, for up to three pairs of endings. The values are those of the pair with the highest work of separation less the cost of its two cuts, which is the potential's less what the bare slabs gain in DFT. That pair's bare substrate is then looked up in a table, made once beforehand, of the slabs that this library's calculations relaxed for the same cut of that face. The lowest in the same cell and on the same k-mesh is taken, unless one on another mesh, or in a smaller cell that tiles this one, is clearly lower. Any with more paired anions is passed over. The table's slab is run as it stands, in this cell and on this k-mesh, and here it's 0.22 J/m² lower than the search's own. So the work of separation, the substrate's bare levels and the dipole are that slab's. The bare film is the search's own, and may not be its lowest. The field that carries the joined cell's band edges to the interface is still fitted with the search's own slab. Band edges are those of the unstrained bulk crystals in HSE06, plus any spin–orbit shift, lined up by the atoms' potentials in each slab's middle, and followed to the interface along any field there. The spin–orbit shifts of GeO₂ and Sr₄P₂O are from r²SCAN in VASP. A bare slab's levels follow its field only until a band edge reaches the Fermi level, but the dipole follows it all the way, as the joined cell's levels do.", "check_against_measurements": {"summary": "The valence offsets were compared with published measurements on 103 pairs, whatever face was measured, and the conduction offsets on 40, many of them derived from measured gaps. They were 0.91 and 0.93 eV off (root mean square). Half of the valence offsets were within 0.38 eV, but 19 missed by over 1 eV, and the worst by 3.9 eV. Sorted afterwards, those with a face that is said to be made neutral by a partly filled plane, or with a warning of a field, did no better than predicting no change, and those with a gap of over 6 eV were about 1.2 eV off. The work and the dipole are unchecked. About a fifth of the library was added after this comparison: most of its magnets, ordered alloys and semimetals, every crystal of over 24 atoms, and those with Pr, Nd or a noble gas.", "properties": {"valence offset": {"bar": "missed, with a mean error in a change of 0.92 eV, against a bar of 0.35 and 1.76 for predicting no change", "least_change_taken_as_resolved": "0.95 eV"}, "conduction offset": {"bar": "missed, with a mean error in a change of 0.70 eV, against a bar of 0.35 and 1.42 for predicting no change", "least_change_taken_as_resolved": "0.95 eV"}}}, "known_limit": "Our DFT code often warns that a k-mesh, which is shifted off Γ, lacks the crystal's symmetry. For 107 bulk crystals with that warning, the HSE06 gaps were within 0.1 eV of VASP's. Its effect on the slabs is untested.", "warnings": ["Nothing tests how far the two crystals would react in time, or whether this interface could be grown. Other faces, endings or oxygen contents can give very different values."], "caution": "Some of these results are doubtful; see the notes after them.", "substrate": {"formula": "GeO2", "space_group": "P3_121", "lattice_lengths_A": [4.927, 4.927, 5.651], "face": "(10-11)", "cells_in_the_ending": 1, "outer_planes_before_relaxing": "O, GeO at 0.9 Å, GeO₂ at 1.3 Å, GeO at 1.8 Å", "on_the_relaxed_bare_face": "each element's outermost atom lies at a depth of 0.0 Å for O and 1.1 Å for Ge", "hse06_gap_eV": 5.43, "r2scan_rvv10_gap_without_spin_orbit_coupling_eV": 4.14, "spin_orbit_coupling_included": true, "bare_ionisation_energy_eV": 9.5, "bare_electron_affinity_eV": 4.06}, "film": {"formula": "Sr4P2O", "space_group": "I4/mmm", "lattice_lengths_A": [4.796, 4.796, 15.947], "face": "(001)", "cells_in_the_ending": 1, "outer_planes_before_relaxing": "Sr, P at 0.6 Å, Sr₂O at 2.8 Å", "on_the_relaxed_bare_face": "each element's outermost atom lies at a depth of 0.0 Å for Sr, 0.6 Å for P and 2.5 Å for O", "note": "The lattice lengths are the unstrained crystal's, and the bare levels the strained film's.", "hse06_gap_eV": 1.91, "r2scan_rvv10_gap_without_spin_orbit_coupling_eV": 1.52, "spin_orbit_coupling_included": true, "bare_ionisation_energy_eV": 3.82, "bare_electron_affinity_eV": 1.92}, "fit": "3 cells of Sr₄P₂O(001) on 2 of GeO₂(10-11), with [010] along [1-210], in 69.8 Å² and 171 atoms; the film is strained by +2.7% and −1.6% in the plane and −0.1% along its normal", "values": {"valence_offset_eV": 4.12, "conduction_offset_eV": 0.6, "work_of_separation_J_per_m2": 1.49, "shortest_distance_across_A": 2.27, "interface_dipole_eV": -1.59, "alignment": "staggered (type II), with the lower conduction edge in GeO₂ and the higher valence edge in Sr₄P₂O"}, "standard_errors": {}, "definitions": {"valence_offset_eV": "The film's valence edge less the substrate's.", "conduction_offset_eV": "The film's conduction edge less the substrate's.", "work_of_separation_J_per_m2": "The energy to part the interface into two relaxed slabs, with the film still strained.", "shortest_distance_across_A": "The shortest distance between an atom of the substrate and one of the film.", "interface_dipole_eV": "How far joining raises the film's levels against the substrate's, from where a common vacuum level puts them."}, "search": ["the learned potential PET-MAD, with D3's dispersion, relaxed 32 placings, and has a work of separation of 2.17 J/m² for this one, against its own bare slabs", "GeO₂ ends, before relaxing and in one cell of its face, in O, GeO at 0.9 Å, GeO₂ at 1.3 Å, GeO at 1.8 Å", "Sr₄P₂O ends, before relaxing and in one cell of its face, in Sr, P at 0.6 Å, Sr₂O at 2.8 Å"], "other_endings": [], "bonding": "shortest distance across 2.27 Å (P–Ge, the film's atom first); contacts within 1.17 times their covalent radii and 0.7 Å of both atoms' shortest: P–Ge 2.9 per nm² at 2.27–2.30 Å, Sr–O 14.3 per nm² at 2.31–2.93 Å", "structure": {"cell_A": [[4.927, 0.0, 0.0], [0.0, 14.162, 0.0], [0.0, 0.0, 56.0]], "symbols": "O O Ge O Ge O Ge O O O O Ge O Ge O Ge O O O O Ge O Ge O Ge O O O O Ge O Ge O Ge O O O O Ge O Ge O Ge O O O O Ge O Ge O Ge O O O O Ge O Ge O Ge O O O O Ge O Ge O Ge O O O O Ge O Ge O Ge O O O O Ge O Ge O Ge O O O O Ge O Ge O Ge O O O O Ge O Ge O Ge O O Sr P Sr Sr O P Sr Sr P Sr Sr O P Sr Sr P Sr Sr O P Sr Sr P Sr Sr O P Sr Sr P Sr Sr O P Sr Sr P Sr Sr O P Sr Sr P Sr Sr O P Sr Sr P Sr Sr O P Sr Sr P Sr Sr O P Sr", "substrate_atoms": 108, "positions_from_the_learned_potential_A": [[1.52, 1.93, 6.61], [4.48, 4.03, 7.32], [3.96, 14.14, 8.71], [2.32, 5.78, 7.91], [0.6, 2.66, 7.77], [4.75, 6.81, 8.46], [3.93, 5.26, 8.36], [4.39, 1.62, 8.77], [1.4, 3.35, 9.25], [3.9, 4.8, 10.07], [1.8, 6.72, 10.67], [1.16, 2.75, 10.84], [2.0, 1.22, 11.14], [2.81, 5.28, 11.31], [4.5, 2.46, 11.53], [3.62, 1.0, 11.73], [1.73, 4.05, 11.88], [3.76, 5.78, 12.66], [3.76, 0.46, 13.37], [1.73, 2.19, 14.16], [3.56, 5.3, 14.34], [4.37, 3.77, 14.63], [2.73, 0.87, 14.72], [1.91, 5.05, 14.82], [1.1, 3.52, 15.11], [4.19, 6.62, 15.28], [3.76, 1.27, 16.07], [1.3, 3.04, 16.78], [4.19, 4.77, 17.57], [3.56, 0.79, 17.74], [1.91, 6.34, 18.03], [0.26, 3.44, 18.13], [1.91, 0.54, 18.22], [3.56, 6.09, 18.51], [4.19, 2.12, 18.69], [1.3, 3.85, 19.47], [3.76, 5.61, 20.18], [4.3, 0.18, 21.27], [1.17, 3.31, 21.13], [1.97, 1.81, 21.57], [2.7, 5.99, 21.51], [4.43, 3.09, 21.54], [3.65, 1.61, 22.01], [1.81, 4.61, 22.11], [3.63, 6.46, 22.92], [3.93, 1.44, 23.74], [1.55, 2.69, 25.13], [3.59, 5.83, 24.53], [4.48, 4.35, 24.75], [2.98, 1.65, 25.15], [2.05, 5.51, 25.36], [0.93, 4.18, 25.87], [2.05, 0.13, 25.38], [3.65, 1.74, 26.71], [3.99, 9.01, 6.61], [2.02, 11.11, 7.32], [1.49, 7.06, 8.71], [4.78, 12.87, 7.91], [3.07, 9.74, 7.77], [2.28, 13.89, 8.46], [1.46, 12.34, 8.36], [1.93, 8.7, 8.77], [3.87, 10.43, 9.25], [1.43, 11.88, 10.07], [4.27, 13.8, 10.67], [3.62, 9.83, 10.84], [4.47, 8.3, 11.14], [0.34, 12.36, 11.31], [2.04, 9.54, 11.53], [1.15, 8.08, 11.73], [4.19, 11.13, 11.88], [1.3, 12.86, 12.66], [1.3, 7.54, 13.37], [4.19, 9.28, 14.16], [1.1, 12.38, 14.34], [1.91, 10.85, 14.63], [0.26, 7.95, 14.72], [4.37, 12.13, 14.82], [3.56, 10.6, 15.11], [1.73, 13.71, 15.28], [1.3, 8.36, 16.07], [3.76, 10.12, 16.78], [1.73, 11.85, 17.57], [1.1, 7.87, 17.74], [4.37, 13.42, 18.03], [2.73, 10.52, 18.13], [4.37, 7.62, 18.22], [1.1, 13.17, 18.51], [1.73, 9.2, 18.69], [3.76, 10.93, 19.47], [1.3, 12.69, 20.18], [1.64, 7.31, 21.08], [3.54, 10.41, 21.12], [4.31, 8.87, 21.37], [0.38, 12.95, 21.62], [1.89, 10.17, 21.66], [1.01, 8.68, 21.95], [4.28, 11.63, 22.13], [1.68, 13.13, 22.82], [0.98, 8.4, 23.66], [4.63, 10.05, 25.84], [1.57, 12.86, 24.52], [2.39, 11.6, 25.47], [0.41, 8.49, 25.29], [4.78, 12.73, 24.83], [4.1, 11.72, 26.09], [4.26, 7.09, 25.57], [1.8, 8.36, 26.26], [2.25, 5.92, 49.39], [4.7, 3.54, 48.82], [4.7, 5.91, 46.7], [2.24, 3.55, 46.66], [2.24, 5.91, 46.81], [4.7, 3.55, 44.48], [2.24, 5.91, 43.84], [4.7, 3.55, 41.45], [2.24, 1.19, 40.82], [2.24, 3.55, 38.66], [4.7, 5.91, 38.66], [4.7, 3.55, 38.66], [2.24, 5.91, 36.51], [4.7, 3.55, 35.87], [2.24, 5.91, 33.49], [4.7, 3.55, 32.85], [4.79, 5.98, 30.72], [2.41, 3.59, 30.36], [2.32, 5.85, 31.02], [0.52, 4.19, 28.12], [0.87, 1.1, 27.26], [2.25, 1.2, 49.39], [4.7, 12.99, 48.82], [4.7, 1.19, 46.7], [2.24, 12.99, 46.66], [2.24, 1.19, 46.81], [4.7, 12.99, 44.48], [2.24, 1.19, 43.84], [4.7, 12.99, 41.45], [2.24, 10.63, 40.82], [2.24, 12.99, 38.66], [4.7, 1.19, 38.66], [4.7, 12.99, 38.66], [2.24, 1.19, 36.51], [4.7, 12.99, 35.87], [2.24, 1.19, 33.49], [4.7, 12.99, 32.85], [4.7, 1.2, 30.98], [2.2, 12.95, 30.42], [2.21, 1.18, 30.82], [4.46, 12.48, 28.24], [1.83, 10.18, 27.67], [2.25, 10.64, 49.39], [4.7, 8.26, 48.82], [4.7, 10.63, 46.7], [2.24, 8.27, 46.66], [2.24, 10.63, 46.81], [4.7, 8.27, 44.48], [2.24, 10.63, 43.84], [4.7, 8.27, 41.45], [2.24, 5.91, 40.82], [2.24, 8.27, 38.66], [4.7, 10.63, 38.66], [4.7, 8.27, 38.66], [2.24, 10.63, 36.51], [4.7, 8.27, 35.87], [2.24, 10.63, 33.49], [4.7, 8.27, 32.85], [4.65, 10.57, 30.81], [2.23, 8.27, 30.82], [2.18, 10.69, 31.02], [4.63, 8.34, 28.93], [2.62, 6.6, 27.55]], "relaxed_positions_A": [[1.52, 1.93, 6.61], [4.48, 4.03, 7.32], [3.96, 14.14, 8.71], [2.32, 5.78, 7.91], [0.6, 2.66, 7.77], [4.75, 6.81, 8.46], [3.93, 5.26, 8.36], [4.39, 1.62, 8.77], [1.4, 3.35, 9.25], [3.9, 4.8, 10.07], [1.8, 6.72, 10.67], [1.16, 2.75, 10.84], [2.0, 1.22, 11.14], [2.81, 5.28, 11.31], [4.5, 2.46, 11.53], [3.62, 1.0, 11.73], [1.73, 4.05, 11.88], [3.76, 5.78, 12.66], [3.76, 0.46, 13.37], [1.73, 2.19, 14.16], [3.56, 5.3, 14.34], [4.37, 3.77, 14.63], [2.73, 0.87, 14.72], [1.91, 5.05, 14.82], [1.1, 3.52, 15.11], [4.19, 6.62, 15.28], [3.76, 1.27, 16.07], [1.3, 3.04, 16.78], [4.19, 4.77, 17.57], [3.56, 0.79, 17.74], [1.91, 6.34, 18.03], [0.26, 3.44, 18.13], [1.91, 0.54, 18.22], [3.56, 6.09, 18.51], [4.19, 2.12, 18.69], [1.3, 3.85, 19.47], [3.76, 5.61, 20.18], [4.31, 0.18, 21.22], [1.17, 3.32, 21.14], [1.98, 1.8, 21.53], [2.71, 6.0, 21.53], [4.42, 3.08, 21.52], [3.65, 1.59, 22.0], [1.81, 4.62, 22.1], [3.66, 6.46, 22.92], [3.94, 1.4, 23.7], [1.59, 2.71, 25.07], [3.61, 5.83, 24.54], [4.51, 4.35, 24.71], [3.0, 1.66, 25.13], [2.06, 5.53, 25.33], [0.96, 4.18, 25.84], [2.05, 0.15, 25.37], [3.71, 1.75, 26.67], [3.99, 9.01, 6.61], [2.02, 11.11, 7.32], [1.49, 7.06, 8.71], [4.78, 12.87, 7.91], [3.07, 9.74, 7.77], [2.28, 13.89, 8.46], [1.46, 12.34, 8.36], [1.93, 8.7, 8.77], [3.87, 10.43, 9.25], [1.43, 11.88, 10.07], [4.27, 13.8, 10.67], [3.62, 9.83, 10.84], [4.47, 8.3, 11.14], [0.34, 12.36, 11.31], [2.04, 9.54, 11.53], [1.15, 8.08, 11.73], [4.19, 11.13, 11.88], [1.3, 12.86, 12.66], [1.3, 7.54, 13.37], [4.19, 9.28, 14.16], [1.1, 12.38, 14.34], [1.91, 10.85, 14.63], [0.26, 7.95, 14.72], [4.37, 12.13, 14.82], [3.56, 10.6, 15.11], [1.73, 13.71, 15.28], [1.3, 8.36, 16.07], [3.76, 10.12, 16.78], [1.73, 11.85, 17.57], [1.1, 7.87, 17.74], [4.37, 13.42, 18.03], [2.73, 10.52, 18.13], [4.37, 7.62, 18.22], [1.1, 13.17, 18.51], [1.73, 9.2, 18.69], [3.76, 10.93, 19.47], [1.3, 12.69, 20.18], [1.65, 7.31, 21.06], [3.54, 10.41, 21.13], [4.33, 8.87, 21.34], [0.38, 12.97, 21.63], [1.9, 10.16, 21.66], [1.02, 8.67, 21.96], [4.28, 11.64, 22.12], [1.68, 13.15, 22.81], [0.98, 8.36, 23.65], [4.64, 10.06, 25.77], [1.57, 12.88, 24.53], [2.39, 11.61, 25.45], [0.43, 8.49, 25.32], [4.78, 12.75, 24.79], [4.11, 11.74, 26.07], [4.29, 7.08, 25.58], [1.85, 8.41, 26.23], [2.24, 5.92, 49.34], [4.69, 3.54, 48.78], [4.69, 5.91, 46.66], [2.23, 3.55, 46.62], [2.23, 5.91, 46.77], [4.69, 3.55, 44.43], [2.23, 5.91, 43.8], [4.69, 3.55, 41.41], [2.23, 1.19, 40.77], [2.23, 3.55, 38.62], [4.69, 5.91, 38.62], [4.69, 3.55, 38.62], [2.23, 5.91, 36.47], [4.69, 3.55, 35.83], [2.23, 5.91, 33.44], [4.69, 3.55, 32.81], [4.78, 6.0, 30.7], [2.35, 3.6, 30.39], [2.31, 5.86, 30.97], [0.53, 4.18, 28.06], [0.92, 1.12, 27.3], [2.24, 1.2, 49.34], [4.69, 12.98, 48.78], [4.69, 1.19, 46.66], [2.23, 12.99, 46.62], [2.23, 1.19, 46.77], [4.69, 12.99, 44.43], [2.23, 1.19, 43.8], [4.69, 12.99, 41.41], [2.23, 10.63, 40.77], [2.23, 12.99, 38.62], [4.69, 1.19, 38.62], [4.69, 12.99, 38.62], [2.23, 1.19, 36.47], [4.69, 12.99, 35.83], [2.23, 1.19, 33.44], [4.69, 12.99, 32.81], [4.68, 1.2, 30.96], [2.22, 12.95, 30.43], [2.19, 1.18, 30.77], [4.48, 12.48, 28.21], [1.86, 10.2, 27.69], [2.24, 10.64, 49.34], [4.69, 8.26, 48.78], [4.69, 10.63, 46.66], [2.23, 8.27, 46.62], [2.23, 10.63, 46.77], [4.69, 8.27, 44.43], [2.23, 10.63, 43.8], [4.69, 8.27, 41.41], [2.23, 5.91, 40.77], [2.23, 8.27, 38.62], [4.69, 10.63, 38.62], [4.69, 8.27, 38.62], [2.23, 10.63, 36.47], [4.69, 8.27, 35.83], [2.23, 10.63, 33.44], [4.69, 8.27, 32.81], [4.65, 10.55, 30.79], [2.24, 8.27, 30.79], [2.18, 10.68, 30.95], [4.66, 8.33, 28.87], [2.57, 6.61, 27.56]], "largest_force_eV_per_A": 0.052}, "notes_on_the_results": {"warnings": ["Alone, the slab of GeO₂ has states deep in its gap, as a face that isn't fully reconstructed does. Its bare levels, the dipole and the work may therefore be far from a real surface's, and so may the line-up where the crystals hardly bond.", "The joined cell has rearranged, moving an atom of O in GeO₂ by 1.5 Å and an atom of P in Sr₄P₂O by 4.2 Å, and another search could end elsewhere.", "The crystals have begun to react or mix, and the values include that. These atoms have lost at least half of their shortest bonds to their own crystal, and are bonded to the other: 1 Sr of Sr₄P₂O (from O to O).", "Alone, the slab of GeO₂ has rearranged, moving an atom of O by 2.0 Å. Its bare levels are that slab's, and the work is measured against it.", "The method joins the film to the table's slab again only where under 0.5 J/m² of work is left, so this joined cell is the search's own, and may not be the lowest. A lower one would have a higher work, and could have another line-up and dipole.", "The comparison with measurements had each search's own bare slabs and joined cell, so it doesn't test a work that is found this way."]}, "run_times": ["structure search with the learned potential PET-MAD and D3 (171 atoms): 535 s on 16 vCPUs (AMD EPYC).", "r²SCAN+rVV10 potentials and edges of a bulk crystal in our DFT code, 2 runs (7 to 9 atoms): 4 to 6 s each on 16 vCPUs (AMD EPYC).", "HSE06 band edges of a bulk crystal in our DFT code, 2 runs (7 to 9 atoms): 9 s each on 16 vCPUs (AMD EPYC).", "r²SCAN+rVV10 relaxation of a slab in our DFT code, 3 runs (63 to 171 atoms): 120 to 496 s each on 16 vCPUs (AMD EPYC, Intel Xeon).", "r²SCAN+rVV10 single point of a slab in our DFT code, 3 runs (63 to 171 atoms): 69 to 223 s each on 16 vCPUs (AMD EPYC, Intel Xeon).", "r²SCAN+rVV10 single point of the table's slab in our DFT code (108 atoms): 56 s on 16 vCPUs (AMD EPYC).", "HSE06 band edges of GeO₂, at listed points and over the zone, in our DFT code (9 atoms): 12 s on 16 vCPUs (Intel Xeon).", "HSE06 band edges of Sr₄P₂O, at listed points and over the zone, in our DFT code (7 atoms): 11 s on 16 vCPUs (AMD EPYC)."]}